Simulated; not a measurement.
{"formula": "MgOs2O6", "space_group": "P4_2/mnm", "property": "altermagnetism and spin splitting", "method": {"name": "r²SCAN", "program": "dft", "known_error": "Its classing of a given order agreed with a second analysis for all 137 antiferromagnets in our tests, so it is as sure as the calculated order and structure."}, "notes": ["The values leave out spin–orbit coupling.", "The remaining notes are on the crystal's structure and ground state.", "The ground state's two gaps alone don't show whether spin–orbit coupling has inverted the bands.", "With spin–orbit coupling a gap in r²SCAN is usually too narrow, unless the bands are inverted, so it needn't be nearer the real one than the gap without.", "The magnetic orders were compared without spin–orbit coupling, which is strong on Os, and can change which is lowest.", "r²SCAN can choose the wrong magnetic order, or give one to a crystal that really has none."], "caution": "The crystal's structure or ground state is in some doubt; see the notes after the results.", "values": {"is_altermagnet": false, "largest_spin_moment_within_a_sphere_μB": 1.03, "best_other_order_less_best_altermagnet_meV_per_magnetic_atom": -72}, "structure": {"cell": {"a": 4.61, "c": 9.151}, "sites": [["Mg", "2a", 0, 0, 0], ["Os", "4e", 0, 0, 0.3294], ["O", "4f", 0.3181, 0.3181, 0], ["O", "8j", 0.2985, 0.2985, 0.3249]], "relaxed_in": "r²SCAN", "starting_structure": "a guess, made by putting other elements into another crystal's structure, and relaxing or resizing it with learned potentials"}, "ground_state": {"method": "r²SCAN", "program": "dft", "energy_above_hull_meV_per_atom": 0, "magnetic_order": "antiferromagnetic"}, "notes_on_the_results": {"notes": ["In the calculated order, spins are opposed in all of the Os–Os pairs at 3.12 Å and in all at 3.57 Å. The real crystal's pattern can be another.", "It isn't an altermagnet, since an inversion takes one spin's atoms to the other's, which makes the two spins' bands the same at every k-point. Of the orders that were searched, the best altermagnet lies 72 meV per Os higher. That compares the best order of each sort on the structure and k-points of the search's rougher runs, and so leaves out what each gains by relaxing.", "The remaining notes are on the crystal's structure and ground state.", "Without a U, the gap in r²SCAN of a compound with moments on an open d shell can be several times too narrow."]}}